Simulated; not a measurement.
{"property": "segregation of a dopant, solute or vacancy to a planar fault", "host": "InP", "host_structure": "zinc-blende", "fault": "antiphase boundary on (1 1 0)", "guest": "Sb on a site of In, neutral", "series": ["Guests on sites of In at the antiphase boundary on (1 1 0) in zinc-blende InP"], "definition": "A segregation energy is that of the cell with the guest at a site, less that with it at the reference, 7.3 Å from the fault's middle. A negative one means that the fault binds the guest. The two elements change places across the boundary, so that as built like atoms bond, as many of each. As the clean fault relaxed, its two sides moved 0.7 Å sideways from the ideal structure's. The record is for this charge alone, which needn't be the stable one.", "method": "r²SCAN, with plane waves and PAW, in a fixed periodic cell of 192 sites, in which the faults lie 17 Å apart and the guest 11.8 Å from its images. The learned potential PET-MAD, which knows no charge, relaxed 16 starts, with the guest or its neighbours pushed off each site. r²SCAN relaxed every atom, from each ideal site, and from six pushes of the guest or a neighbour, shaken and without symmetry. The plane waves faded out smoothly about a cutoff of 360 eV, with Gaussian smearing of 0.01 eV, and energies are taken to zero width. The k-mesh was 2×2×1, shifted off Γ. The DFT code's search for lower electronic states ran on each final structure, and included magnetic ones. HSE06 and PBEsol repeated the main sites as single points on r²SCAN's structures, at 300 and 300 eV. The structures were scaled by 0.995 for PBEsol, which brings the pure host to that functional's own volume. There is no spin–orbit coupling, and no vibration or temperature. Neighbours are listed out to 3.12 Å, or to 1.22 times the nearest one's distance if that is more.", "known_errors": "No segregation energy has been checked against a measurement. Wider or longer cells moved ten guests' energies by 0.003 eV (3%) on average, and at most by 0.019. A search with about three times the starts, and harder shakes, changed one of 32 cases drawn at random by over 0.01 eV: an interstitial H, by 0.08. None of those guests had a lone pair.", "doubts": ["Some of these results are doubtful; see the notes after them."], "segregation_energy_on_the_site_nearest_the_fault's_middle_eV": {"r2SCAN": -0.496, "HSE06": -0.534, "PBEsol": -0.41}, "agreement": "The methods agree on the sign. They span 0.124, or 26% of their mean size.", "sites": [{"height_ang": -1.02, "segregation_energy_eV": {"r2SCAN": -0.496, "HSE06": -0.534, "PBEsol": -0.41}, "r2SCAN": {"without_the_guest": {"neighbours_ang": "1 P at 2.552, 2 P at 2.594, 1 In at 2.752", "bader_charge_e": 0.67}, "neighbours_ang": "1 P at 2.559, 1 P at 2.612, 1 In at 2.894", "move_off_the_site_ang": 0.29, "bader_charge_e": 0.32, "gap_on_a_mesh_that_misses_the_band_edges_eV": 1.22}}, {"height_ang": -3.08, "segregation_energy_eV": {"r2SCAN": -0.289, "HSE06": -0.317, "PBEsol": -0.239}, "r2SCAN": {"without_the_guest": {"neighbours_ang": "2 P at 2.554, 1 P at 2.573, 1 P at 2.616", "bader_charge_e": 0.97}, "neighbours_ang": "2 P at 2.610, 1 P at 2.632, 1 P at 2.830", "move_off_the_site_ang": 0.24, "bader_charge_e": 0.77, "gap_on_a_mesh_that_misses_the_band_edges_eV": 1.14}}, {"height_ang": -5.27, "segregation_energy_eV": {"r2SCAN": 0.039}, "r2SCAN": {"without_the_guest": {"neighbours_ang": "1 P at 2.545, 1 P at 2.551, 2 P at 2.558", "bader_charge_e": 0.97}, "neighbours_ang": "1 P at 2.618, 2 P at 2.688, 1 P at 2.753", "move_off_the_site_ang": 0.23, "bader_charge_e": 0.77, "gap_on_a_mesh_that_misses_the_band_edges_eV": 0.87}}, {"height_ang": -7.27, "role": "the reference", "stands_at_eV": 0.0, "r2SCAN": {"without_the_guest": {"neighbours_ang": "3 P at 2.559, 1 P at 2.564", "bader_charge_e": 0.97}, "neighbours_ang": "3 P at 2.673, 1 P at 2.816", "move_off_the_site_ang": 0.06, "bader_charge_e": 0.77, "gap_on_a_mesh_that_misses_the_band_edges_eV": 0.98}}], "relaxation_volume_at_the_reference_from_the_cell's_pressure_r2SCAN_ang3": 11.1, "clean_fault_r2SCAN": {"energy_mJ_per_m2": 469, "expansion_along_the_normal_ang": 0.007, "volume_for_each_site_ang3": 25.77}, "perfect_crystal_r2SCAN": {"space_group": "F-43m (216)", "unstrained_cell_to_which_the_indices_refer": {"a_ang": 5.907, "b_ang": 5.907, "c_ang": 5.907, "alpha": 90.0, "beta": 90.0, "gamma": 90.0}, "bulk_modulus_at_fixed_shape_and_sites_GPa": 68, "unstrained_gap_eV": 1.03}, "structures_r2SCAN": {"about": "The atoms are those nearest the guest, in Å from it, with z along the fault's normal.", "cell_ang": [[0.0, 11.814, 0.0], [-12.53, 0.0, 0.0], [0.0, 0.0, 33.429]], "at_a_height_of_-1.02_ang": ["Sb 0.000 0.000 0.000", "P -0.270 -1.529 -2.034", "P -2.290 1.254 0.087", "In -0.248 -2.049 2.029", "P 2.795 1.997 0.221", "P 1.841 2.343 2.172", "P -2.293 2.264 2.051", "In 1.910 2.925 -1.997", "In 4.026 -0.205 0.071", "In 1.878 -2.982 -1.988", "In -0.203 -0.048 -4.151", "In -2.285 2.890 -2.006", "P -0.207 -0.743 4.222", "In -2.354 -3.028 -1.986", "In -4.361 -0.276 0.075", "In -0.227 3.836 2.087", "P 1.857 -3.572 2.043", "In 1.894 0.716 4.170", "P 1.884 1.422 -4.086"], "at_the_reference": ["Sb 0.000 0.000 0.000", "P -2.145 1.585 -0.169", "P 2.145 1.585 -0.169", "P 0.000 -1.453 -2.244", "P 0.001 -1.609 2.311", "In -2.092 3.003 1.961", "In 2.092 3.003 1.961", "In -2.108 -2.970 2.016", "In 2.109 -2.971 2.016", "In -4.181 0.029 -0.047", "In 4.181 0.029 -0.047", "In 0.000 0.043 4.226", "In -2.099 -2.923 -2.225", "In 2.100 -2.923 -2.225", "In 0.000 0.072 -4.280", "In -2.103 3.040 -2.266", "In 2.103 3.040 -2.266"]}, "notes_on_the_results": {"doubts": ["The two farthest sites differ by 0.039 eV, or 8% of the largest energy near the fault, so the reference is that uncertain."]}, "run_times": ["r²SCAN relaxation of the perfect crystal, in the DFT code (2 atoms): 7 s on 8 vCPUs (AMD EPYC).", "a search of a boundary's structures on the learned potential PET-MAD (32 atoms): 33 s on 16 vCPUs (Intel Xeon).", "r²SCAN relaxation of a fault, with single points of it and of the perfect crystal, in the DFT code (32 atoms): 157 s on 16 vCPUs (AMD EPYC).", "a search of a guest's sites and forms on the learned potential PET-MAD (192 atoms): 74 s on 16 vCPUs (Intel Xeon).", "r²SCAN runs of the wide cell without a guest, in the DFT code, 2 runs (192 atoms): 21 to 101 s each on 16 vCPUs (AMD EPYC, AMD EPYC 9755).", "r²SCAN relaxation and single point of a guest at one site, in the DFT code, 28 runs (192 atoms): 388 to 1,846 s each on 16 vCPUs (AMD EPYC, Intel Xeon).", "HSE06 single points on r²SCAN's structures, in the DFT code (192 atoms): 1,502 s on 32 vCPUs (Intel Xeon).", "PBEsol search for the perfect crystal's volume, in the DFT code (2 atoms): 4 s on 8 vCPUs (AMD EPYC).", "PBEsol single points on r²SCAN's structures, in the DFT code, 3 runs (192 atoms): 196 to 274 s each on 16 vCPUs (AMD EPYC, Intel Xeon)."]}